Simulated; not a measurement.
{"material": "Fm-3m Al(111) on Pnma SrCaGe(001)", "family": "metals on semiconductors and insulators", "design": {"substrate": "SrCaGe", "film": "Al", "fit": 1}, "method": "One abrupt interface between two stoichiometric slabs in vacuum, at 0 K, with the film strained to the substrate. Indices are on the axes of each space group's standard setting. Each crystal was relaxed beforehand in r²SCAN+rVV10 in VASP. The learned potential PET-MAD ranked its faces and endings, and with D3 chose the arrangement, and but for magnetic metals and some other magnets set the film's thinning and inner displacements and each slab's far face, which DFT holds as they are. r²SCAN+rVV10 in our DFT code (PAW, 480 eV, dipole correction) relaxed up to 6 Å on each side of the interface, and the same atoms of each slab alone, for up to three pairs of endings. The values are those of the pair with the highest work of separation less the cost of its two cuts, which is the potential's less what the bare slabs gain in DFT. Band edges are those of the unstrained bulk crystals in HSE06, plus any spin–orbit shift from r²SCAN in VASP, lined up by the atoms' potentials in each slab's middle, and followed to the interface along any field there.", "check_against_measurements": {"summary": "The barriers were compared with published measurements on 249 pairs, whatever face was measured and with a pair's two barriers related by its measured gap, and were 0.45 eV off for electrons and 0.53 for holes (root mean square), with the largest misses on wide gaps. Their differences between two substrates under one metal beat predicting none, though for electrons only narrowly without the gaps of over 5 eV, but those between two metals on one substrate didn't: they were 0.44 eV off against 0.38, though 70% of those measured at 0.2 eV or more had the right sign. The works were compared with those of 62 pairs, mostly from liquid drops on ceramics or glass and then raised by 28% (the median by which the solid metals' calculated surface energies exceed their liquids' measured surface tensions), and were 0.76 J/m² too high on average, most of all on nitrides, SiC and diamond, and their differences were worse than predicting none (1.04 against 0.54 J/m²). The dipole is unchecked. Where two metals' barriers were calculated to differ by 0.65 eV or more, the measured difference was typically a third of that, so a ranking of metals is the calculation's, and may not hold in real contacts. The 25 electron barriers that were calculated at 0.6 eV or less, with 1.5 eV or more for holes, were 0.5 eV too low on average. About a fifth of the library was added after this comparison: most of its magnets, ordered alloys and semimetals, every crystal of over 24 atoms, and those with Pr, Nd or a noble gas. Eleven electron barriers with those metals, seven of them Cr's, were then 0.77 eV off, or 0.43 without Cr on BN, which was 2.2 eV too low. Three more were stopped unfinished.", "properties": {"electron barrier": {"bar": "missed, with an error in a change of substrate of 0.63 eV, against a bar of 0.40 and 1.31 for predicting no change", "least_change_taken_as_resolved": "0.65 eV"}, "hole barrier": {"bar": "missed, with an error in a change of substrate of 0.80 eV, against a bar of 0.40 and 1.71 for predicting no change", "least_change_taken_as_resolved": "0.8 eV"}}, "failed": {"a barrier's change between two metals on one substrate": "an error of 0.44 eV, against a bar of 0.40 and 0.38 for predicting no change", "work of separation": "an error in a change of 1.04 J/m², against a bar of 0.45 and 0.54 for predicting no change"}}, "known_limit": "Against measurements of liquid metals on crystals with a gap, this method's works of separation did worse than predicting no change. They are those of ideal, clean faces, and can be many times the measured ones, above all on diamond, SiC and nitrides.", "warnings": ["Nothing tests whether the two crystals would react, or whether this interface could be grown. Other faces, endings or oxygen contents can give very different values."], "substrate": {"formula": "SrCaGe", "space_group": "Pnma", "lattice_lengths_A": [8.089, 4.923, 9.116], "face": "(001)", "cells_in_the_ending": 1, "outer_planes_before_relaxing": "Sr, CaGe at 0.8 Å, CaGe at 2.5 Å", "hse06_gap_eV": 0.86, "r2scan_rvv10_gap_without_spin_orbit_coupling_eV": 0.73, "spin_orbit_coupling_included": true, "bare_ionisation_energy_eV": 2.68, "bare_electron_affinity_eV": 1.82}, "film": {"formula": "Al", "space_group": "Fm-3m", "lattice_lengths_A": [3.978, 3.978, 3.978], "face": "(111)", "cells_in_the_ending": 1, "outer_planes_before_relaxing": "Al, Al at 2.3 Å", "note": "The lattice lengths are the unstrained crystal's, and the bare levels the strained film's.", "bare_work_function_eV": 4.04}, "fit": "6 cells of Al(111) on 1 of SrCaGe(001), with [1-21] along [010], in 39.8 Å² and 66 atoms; the film is strained by +1.1% and −4.1% in the plane and +1.5% along its normal", "values": {"electron_barrier_eV": 0.65, "hole_barrier_eV": 0.21, "work_of_separation_J_per_m2": 1.22, "shortest_distance_across_A": 2.5, "interface_dipole_eV": 1.57}, "standard_errors": {}, "definitions": {"electron_barrier_eV": "The substrate's conduction edge less the Fermi level.", "hole_barrier_eV": "The Fermi level less the substrate's valence edge.", "work_of_separation_J_per_m2": "The energy to part the interface into two relaxed slabs, with the film still strained.", "shortest_distance_across_A": "The shortest distance between an atom of the substrate and one of the film.", "interface_dipole_eV": "How far joining raises the film's levels against the substrate's, from where a common vacuum level puts them."}, "search": ["the learned potential PET-MAD, with D3's dispersion, relaxed 32 placings, and has a work of separation of 1.38 J/m² for this one", "SrCaGe ends, before relaxing and in one cell of its face, in Sr, CaGe at 0.8 Å, CaGe at 2.5 Å"], "other_endings": [], "bonding": "shortest distance across 2.50 Å (Al–Ge, the film's atom first); contacts within 1.17 times their covalent radii and 0.7 Å of both atoms' shortest: Al–Ge 2.5 per nm² at 2.50 Å, Al–Sr 10.0 per nm² at 3.08–3.68 Å, Al–Ca 2.5 per nm² at 3.20 Å", "structure": {"cell_A": [[4.923, 0.0, 0.0], [0.0, 8.089, 0.0], [0.0, 0.0, 50.4]], "symbols": "Sr Ge Ca Ca Ge Sr Sr Ge Ca Ca Ge Sr Sr Ge Ca Ca Ge Sr Sr Ge Ca Ca Ge Sr Sr Ge Ca Ca Ge Sr Al Al Al Al Al Al Al Al Al Al Al Al Al Al Al Al Al Al Al Al Al Al Al Al Al Al Al Al Al Al Al Al Al Al Al Al", "substrate_atoms": 30, "positions_from_the_learned_potential_A": [[3.69, 3.72, 7.41], [1.23, 1.97, 8.25], [1.23, 7.1, 8.23], [3.69, 1.13, 9.71], [3.69, 6.14, 9.85], [1.23, 3.94, 10.65], [1.23, 7.97, 11.92], [3.69, 2.16, 12.6], [3.69, 5.24, 12.89], [1.23, 2.85, 14.25], [1.23, 5.93, 14.54], [3.69, 0.17, 15.2], [3.69, 4.22, 16.5], [1.23, 1.89, 17.16], [1.23, 6.89, 17.45], [3.69, 1.19, 18.81], [3.69, 6.2, 19.1], [1.23, 3.87, 19.76], [1.23, 7.91, 21.06], [3.69, 2.16, 21.72], [3.69, 5.24, 22.01], [1.23, 2.85, 23.36], [1.23, 5.93, 23.65], [3.7, 0.16, 24.4], [3.69, 4.08, 25.53], [1.22, 1.89, 26.28], [1.23, 7.02, 26.55], [3.69, 1.05, 28.31], [3.68, 6.09, 27.85], [1.22, 4.11, 28.58], [1.93, 3.36, 42.99], [2.77, 2.02, 40.64], [1.16, 2.03, 38.32], [1.99, 3.37, 35.99], [2.83, 2.03, 33.64], [1.22, 2.03, 31.25], [1.93, 6.06, 42.99], [2.77, 4.72, 40.64], [1.16, 4.72, 38.32], [1.99, 6.07, 35.99], [2.89, 4.71, 33.69], [1.25, 4.8, 31.57], [4.39, 4.71, 42.99], [0.31, 3.37, 40.64], [3.63, 3.37, 38.32], [4.45, 4.72, 35.99], [0.36, 3.36, 33.66], [3.69, 3.42, 31.2], [1.93, 0.66, 42.99], [2.77, 7.41, 40.64], [1.16, 7.42, 38.32], [1.99, 0.68, 35.99], [2.82, 7.39, 33.67], [1.22, 7.41, 31.28], [4.39, 7.41, 42.99], [0.31, 6.07, 40.64], [3.63, 6.07, 38.32], [4.45, 7.42, 35.99], [0.35, 6.1, 33.69], [3.68, 6.14, 30.37], [4.39, 2.01, 42.99], [0.31, 0.67, 40.64], [3.63, 0.68, 38.32], [4.45, 2.03, 35.99], [0.39, 0.68, 33.66], [3.68, 0.6, 31.47]], "relaxed_positions_A": [[3.69, 3.72, 7.41], [1.23, 1.97, 8.25], [1.23, 7.1, 8.23], [3.69, 1.13, 9.71], [3.69, 6.14, 9.85], [1.23, 3.94, 10.65], [1.23, 7.97, 11.92], [3.69, 2.16, 12.6], [3.69, 5.24, 12.89], [1.23, 2.85, 14.25], [1.23, 5.93, 14.54], [3.69, 0.17, 15.2], [3.69, 4.22, 16.5], [1.23, 1.89, 17.16], [1.23, 6.89, 17.45], [3.69, 1.19, 18.81], [3.69, 6.2, 19.1], [1.23, 3.87, 19.76], [1.23, 7.91, 21.06], [3.69, 2.16, 21.72], [3.69, 5.24, 22.01], [1.23, 2.85, 23.36], [1.23, 5.93, 23.65], [3.69, 0.17, 24.36], [3.68, 4.09, 25.52], [1.22, 1.88, 26.29], [1.22, 7.0, 26.52], [3.68, 1.03, 28.27], [3.68, 6.09, 27.85], [1.21, 4.11, 28.57], [2.01, 3.37, 43.1], [2.85, 2.03, 40.75], [1.24, 2.03, 38.43], [2.06, 3.38, 36.1], [2.85, 2.04, 33.68], [1.23, 2.02, 31.2], [2.01, 6.06, 43.1], [2.85, 4.72, 40.75], [1.24, 4.73, 38.43], [2.06, 6.08, 36.1], [2.89, 4.73, 33.76], [1.24, 4.79, 31.57], [4.47, 4.72, 43.1], [0.39, 3.38, 40.75], [3.7, 3.38, 38.43], [4.52, 4.73, 36.1], [0.37, 3.37, 33.73], [3.69, 3.43, 31.21], [2.01, 0.67, 43.1], [2.85, 7.42, 40.75], [1.24, 7.43, 38.43], [2.06, 0.69, 36.1], [2.84, 7.39, 33.73], [1.21, 7.41, 31.23], [4.47, 7.41, 43.1], [0.39, 6.07, 40.75], [3.7, 6.08, 38.43], [4.52, 7.43, 36.1], [0.38, 6.1, 33.77], [3.68, 6.13, 30.36], [4.47, 2.02, 43.1], [0.39, 0.68, 40.75], [3.7, 0.69, 38.43], [4.52, 2.03, 36.1], [0.4, 0.67, 33.7], [3.69, 0.59, 31.45]], "largest_force_eV_per_A": 0.046}, "run_times": ["structure search with the learned potential PET-MAD and D3 (66 atoms): 79 s on 16 vCPUs (AMD EPYC).", "r²SCAN+rVV10 potentials and edges of a bulk crystal in our DFT code (12 atoms): 16 s on 16 vCPUs (AMD EPYC).", "HSE06 band edges of a bulk crystal in our DFT code (12 atoms): 9 s on 16 vCPUs (AMD EPYC).", "r²SCAN+rVV10 relaxation of a slab in our DFT code, 3 runs (30 to 66 atoms): 14 to 71 s each on 16 vCPUs (AMD EPYC).", "r²SCAN+rVV10 single point of a slab in our DFT code, 3 runs (30 to 66 atoms): 16 to 73 s each on 16 vCPUs (AMD EPYC)."]}